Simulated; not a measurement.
{"series": "Adsorption of Ru(C6H6)(chd) on metals with adsorbed O", "what_changes": "the metal, with its usual cover of O", "about": "These values are gathered from the members' own records, and the series may have further members that aren't given here. A pair of members is compared in the methods that have both. The methods disagree on it if two put it in opposite orders, each by more than any stated margin, and it's otherwise too close to tell if one is within that margin. Signs are counted likewise. A percentage is null where the mean size is within the margin. Agreement between methods doesn't show that they're right.", "quantities": [{"quantity": "adsorption energy, in eV", "methods_and_checks": ["Plane-wave PAW DFT, with one adsorbate in a periodic slab's cell. A learned potential proposed the poses, r²SCAN+rVV10 relaxed the best, and the other functionals took its lowest structure, which they relaxed again on metals and left as it was elsewhere, so another form may be lower in them. Each value is for the lowest structure found in which the adsorbate stays whole, counted from the clean slab and the free adsorbate, and is negative for binding. A member that reacted in every start, or in effect in its lowest structure, is missing. Reactions weren't searched for and no barrier was calculated, so a member with no remark on a lower product may be only metastable too. Members can also differ in their cell, as each one's coverage shows, and unlike surfaces in their slab's thickness and in how fully they're ended."], "members": [{"member": "Mo(110), with half a layer of O in threefold hollows (2×1)", "note": "0.9 per nm²; Ru bonded to the surface's Mo at 2.72 Å, with 4 Ru–C bonds much stretched; the search also met a lower product of a reaction, at -2.25 eV in r²SCAN+rVV10; its class is unchecked against measurements; its own record has a doubt", "r²SCAN+rVV10": -1.11, "rev-vdW-DF2": -0.78}, {"member": "Ru(0001), with a quarter layer of O in hcp hollows (2×2)", "note": "1.0 per nm²; Ru bonded to the surface's Ru at 2.56 Å, with 5 Ru–C bonds much stretched; the search also met a lower product of a reaction, at -2.25 eV in r²SCAN+rVV10; its class is unchecked against measurements; its own record has a doubt", "r²SCAN+rVV10": -1.47, "rev-vdW-DF2": -1.22}, {"member": "W(110), with half a layer of O in threefold hollows (2×1)", "note": "0.9 per nm²; Ru bonded to the surface's W at 2.74 Å, with 4 Ru–C bonds much stretched; the search also met a lower product of a reaction, at -2.47 eV in r²SCAN+rVV10; its class is unchecked against measurements; its own record has a doubt", "r²SCAN+rVV10": -0.98, "rev-vdW-DF2": -0.61}], "agreement": {"margin": 0.05, "rev-vdW-DF2 against r²SCAN+rVV10": {"on_each_member's_sign": {"agree": 3, "disagree": 0}, "on_each_pair's_order": {"agree": 3, "disagree": 0}, "mean_difference": 0.317, "mean_absolute_difference_as_percent_of_the_mean_size": 26.7, "mean_absolute_difference_in_changes_between_members_as_percent_of_their_mean_size": 24.5}}}]}